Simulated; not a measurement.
{"subject": "Diffusion of the O vacancy, at charge +2, along the (120) twin boundary of HfO2 (monoclinic)", "series": ["Vacancies, alone or with a guest, diffusing along the (120) twin boundary of HfO2 (monoclinic), in which the moving element or its charge changes", "Diffusion of the O vacancy, at charge +2, along grain boundaries of HfO2 (monoclinic), in which the boundary changes"], "method": "Plane-wave PAW r²SCAN, at a cutoff of 540 eV, with no spin–orbit coupling, zero-point energy, tunnelling or entropy. The periodic cell has 312 sites and one defect, 10.6 Å from its images. Its size is fixed, as are the atoms at its second boundary, 16.2 Å away on one side and 13.8 Å on the other side. The perfect crystal's cell has 240 sites, and meshes that are about as dense. A learned potential proposed the defect's forms and the hops between them, some of several atoms at once, within about 4.5 Å of the boundary. An optimiser of ours then relaxed on r²SCAN's forces the forms that might be lowest, and the forms and saddles of the lowest routes, aiming at 0.03 eV/Å, on 2 k-points and with a Gaussian smearing of 0.01 eV. Those runs had no spin. Hops in which atoms pass from site to site in a ring round the cell were left out. Each relaxed hop was traced from end to end, in steps that move no atom by more than about 0.7 Å, so a short one may have no points but its ends and its top. No frequencies were calculated. Each energy is a single point on 2 k-points, with a search for lower electronic states, extrapolated from a smearing of 0.01 eV. In the hybrids that search is the program's lighter one. The other methods are such single points on r²SCAN's deciding structures, on 2 k-points, scaled to their own volume of HfO2: HSE06 (510 eV, lengths × 1), DD-PBE0 (510 eV, lengths × 1.001) and PBEsol (510 eV, lengths × 0.9974). Lengths, charges and moments are r²SCAN's. DD-PBE0 is a dielectric-dependent hybrid, whose share of exact exchange, 0.22, is one over r²SCAN's electronic permittivity of the host. The cell's charge is fixed, on a uniform background, with no correction for its images. Levels are means over the k-points, counted from the perfect crystal's valence edge. One with little share near the defect is the host's. The cell's charge bends the bands, and so shifts them by tenths of an eV or more. A route is a chain of hops that carries the defect on without end, at least partly along the named direction, and its migration barrier is its highest point over that defect's lowest form. Of the host's atoms only O was sent from site to site, so forms and routes with antisites weren't sought, though any that turned up count. They could raise or lower the barrier. The clean boundary has the crystal's composition, and a strongly bound defect may mean that a real one doesn't. Each migration barrier counts from the lowest state in its own cell, so where the boundary binds the mover it can have a higher one than the crystal and still carry more.", "known_errors": "In random cases with a gap, a second search, twice as hard and on another potential, changed the easiest direction's value by 0.14 eV on average (10% of the mean value), and by over 0.1 eV in 2 of 12, and the other direction's by 0.05 eV on average (3% of the mean value), and by over 0.1 eV in 1 of 10. In tests, mostly of metals' grain boundaries, a new search in a cell of about twice the area changed the easiest direction's value by 0.15 eV on average (8% of the mean value), and by over 0.1 eV in 7 of 12, and the other direction's by 0.13 eV on average (6% of the mean value), and by over 0.1 eV in 3 of 11. One ordered boundary or interface at 0 K isn't a real one, which is more disordered and has many routes.", "lab_check": "This sort missed its lab check, of migration barriers in oxides. The mean error of r²SCAN was 2.69 eV for 6 measured activation energies, none in HfO₂ (75% of their size, with all of ours too low). Differences between movers in one oxide were off by 2.33 eV, or 166% of their measured size. A measured one can include the cost of forming the defect, which a migration barrier doesn't.", "clean_boundary": {"method": "r²SCAN", "crystal": "monoclinic", "disorientation_deg": 54.37, "energy_J_m2": 1.531, "excess_volume_A": 0.02, "work_of_separation_J_m2": 1.97, "roomiest_hole_radius_A": 2.23, "roomiest_hole_radius_in_the_bulk_A": 2.03, "repeat_in_coincidence_cells": 1, "found_by": "A search of 2,452 trials on interatomic potentials, ranked by the learned PET-MAD, varied the grains' slide, the boundary's number of atoms and its repeat, at the crystal's composition. r²SCAN relaxed the lowest candidates, and this is the lowest of those that ended soundly, or the simplest that ties with it."}, "gap_of_the_perfect_crystal_eV": {"r²SCAN": 4.59, "HSE06": 5.68, "DD-PBE0": 6.15, "PBEsol": 4.0}, "in_the_perfect_crystal": [{"defect": "the O vacancy", "searched": {"PET-MAD": {"starts": 10, "forms": 2, "paths": 21}, "r²SCAN": {"forms": 2, "paths": 1, "further_tops_looked_at": 1}}, "forms": [{"form": "A", "emptiest_O_site_before_it_was_emptied": {"neighbours_A": {"Hf": [2.04, 2.05, 2.14]}, "next_atom_beyond_those_A": 2.53, "Voronoi_volume_A3": 13.2}, "nearest_atom_to_that_site_now_A": 2.16, "levels": {"r²SCAN": {"highest_filled": {"eV": 0.01, "share_near_the_defect": 0.02}, "lowest_empty": {"eV": 3.97, "share_near_the_defect": 0.82}}, "HSE06": {"highest_filled": {"eV": 0.01, "share_near_the_defect": 0.02}, "lowest_empty": {"eV": 5.03, "share_near_the_defect": 0.83}}}, "over_the_lowest_form_eV": {"r²SCAN": 0.0}}, {"form": "B", "emptiest_O_site_before_it_was_emptied": {"neighbours_A": {"Hf": [2.14, 2.16, 2.24, 2.25]}, "next_atom_beyond_those_A": 2.53, "Voronoi_volume_A3": 12.2}, "nearest_atom_to_that_site_now_A": 2.18, "levels": {"r²SCAN": {"highest_filled": {"eV": 0.01, "share_near_the_defect": 0.02}, "lowest_empty": {"eV": 3.8, "share_near_the_defect": 0.83}}}, "over_the_lowest_form_eV": {"r²SCAN": 0.64}}], "main_hops": [{"hop": 1, "between_forms": ["A", "A"], "atoms_that_move_A": [["O", 2.44]], "O_at_the_top": {"neighbours_A": {"Hf": [2.06, 2.24]}, "next_atom_beyond_those_A": 2.54, "Voronoi_volume_A3": 15.1, "Bader_charge_e": -1.39}, "levels": {"r²SCAN": {"highest_filled": {"eV": 0.0, "share_near_the_defect": 0.03}, "lowest_empty": {"eV": 4.22, "share_near_the_defect": 0.81}}, "HSE06": {"highest_filled": {"eV": 0.01, "share_near_the_defect": 0.03}, "lowest_empty": {"eV": 5.26, "share_near_the_defect": 0.81}}}, "top_over_its_two_ends_eV": {"r²SCAN": [0.81, 0.81]}, "top_over_the_lowest_form_eV": {"r²SCAN": 0.81}}], "lowest_route_in_any_direction": {"hops_in_a_repeat": 2, "repeat_A": 5.29, "highest_hop": 1, "migration_barrier_eV": {"r²SCAN": 0.81, "HSE06": 0.84, "DD-PBE0": 0.83, "PBEsol": 0.77}}}], "at_the_boundary": [{"defect": "the O vacancy", "searched": {"PET-MAD": {"starts": 63, "forms": 45, "paths": 252}, "r²SCAN": {"forms": 26, "paths": 16, "further_tops_looked_at": 11}}, "forms": [{"form": "A", "emptiest_O_site_before_it_was_emptied": {"height_A": 2.18, "neighbours_A": {"Hf": [2.12, 2.18, 2.23]}, "next_atom_beyond_those_A": 2.46, "Voronoi_volume_A3": 12.2}, "nearest_atom_to_that_site_now_A": 1.86, "levels": {"r²SCAN": {"highest_filled": {"eV": -0.01, "share_near_the_defect": 0.0}, "lowest_empty": {"eV": 4.14, "share_near_the_defect": 0.67}}, "HSE06": {"highest_filled": {"eV": -0.01, "share_near_the_defect": 0.0}, "lowest_empty": {"eV": 5.19, "share_near_the_defect": 0.7}}}, "over_the_lowest_form_eV": {"r²SCAN": 0.0}}, {"form": "B", "emptiest_O_site_before_it_was_emptied": {"height_A": 2.79, "neighbours_A": {"Hf": [2.04, 2.07, 2.09]}, "next_atom_beyond_those_A": 2.5, "Voronoi_volume_A3": 12.1}, "nearest_atom_to_that_site_now_A": 2.09, "levels": {"r²SCAN": {"highest_filled": {"eV": 0.05, "share_near_the_defect": 0.0}, "lowest_empty": {"eV": 4.08, "share_near_the_defect": 0.55}}, "HSE06": {"highest_filled": {"eV": 0.05, "share_near_the_defect": 0.0}, "lowest_empty": {"eV": 5.14, "share_near_the_defect": 0.56}}}, "over_the_lowest_form_eV": {"r²SCAN": 0.01}}, {"form": "C", "emptiest_O_site_before_it_was_emptied": {"height_A": 2.86, "neighbours_A": {"Hf": [2.04, 2.07, 2.09]}, "next_atom_beyond_those_A": 2.51, "Voronoi_volume_A3": 12.1}, "nearest_atom_to_that_site_now_A": 2.09, "levels": {"r²SCAN": {"highest_filled": {"eV": -0.0, "share_near_the_defect": 0.0}, "lowest_empty": {"eV": 4.06, "share_near_the_defect": 0.55}}}, "over_the_lowest_form_eV": {"r²SCAN": 0.03}}, {"form": "D", "emptiest_O_site_before_it_was_emptied": {"height_A": 3.31, "neighbours_A": {"Hf": [2.0, 2.03, 2.15]}, "next_atom_beyond_those_A": 2.51, "Voronoi_volume_A3": 12.4}, "nearest_atom_to_that_site_now_A": 2.13, "levels": {"r²SCAN": {"highest_filled": {"eV": 0.08, "share_near_the_defect": 0.0}, "lowest_empty": {"eV": 3.99, "share_near_the_defect": 0.61}}}, "over_the_lowest_form_eV": {"r²SCAN": 0.13}}, {"form": "E", "emptiest_O_site_before_it_was_emptied": {"height_A": 3.37, "neighbours_A": {"Hf": [1.99, 2.03, 2.15]}, "next_atom_beyond_those_A": 2.5, "Voronoi_volume_A3": 12.3}, "nearest_atom_to_that_site_now_A": 2.15, "levels": {"r²SCAN": {"highest_filled": {"eV": 0.06, "share_near_the_defect": 0.0}, "lowest_empty": {"eV": 3.97, "share_near_the_defect": 0.63}}}, "over_the_lowest_form_eV": {"r²SCAN": 0.15}}, {"form": "F", "emptiest_O_site_before_it_was_emptied": {"height_A": 0.99, "neighbours_A": {"Hf": [2.0, 2.08, 2.16]}, "next_atom_beyond_those_A": 2.5, "Voronoi_volume_A3": 12.1}, "nearest_atom_to_that_site_now_A": 2.16, "levels": {"r²SCAN": {"highest_filled": {"eV": 0.0, "share_near_the_defect": 0.0}, "lowest_empty": {"eV": 3.95, "share_near_the_defect": 0.59}}}, "over_the_lowest_form_eV": {"r²SCAN": 0.16}}, {"form": "G", "emptiest_O_site_before_it_was_emptied": {"height_A": 0.91, "neighbours_A": {"Hf": [2.0, 2.08, 2.15]}, "next_atom_beyond_those_A": 2.5, "Voronoi_volume_A3": 12.1}, "nearest_atom_to_that_site_now_A": 2.16, "levels": {"r²SCAN": {"highest_filled": {"eV": -0.01, "share_near_the_defect": 0.0}, "lowest_empty": {"eV": 3.92, "share_near_the_defect": 0.62}}}, "over_the_lowest_form_eV": {"r²SCAN": 0.21}}, {"form": "H", "emptiest_O_site_before_it_was_emptied": {"height_A": 3.37, "neighbours_A": {"Hf": [1.99, 2.03, 2.15]}, "next_atom_beyond_those_A": 2.5, "Voronoi_volume_A3": 12.3}, "nearest_atom_to_that_site_now_A": 1.82, "host_atoms_well_off_their_sites": 1, "levels": {"r²SCAN": {"highest_filled": {"eV": 0.12, "share_near_the_defect": 0.0}, "lowest_empty": {"eV": 4.07, "share_near_the_defect": 0.6}}}, "over_the_lowest_form_eV": {"r²SCAN": 0.31}}, {"form": "I", "emptiest_O_site_before_it_was_emptied": {"height_A": 3.31, "neighbours_A": {"Hf": [2.0, 2.03, 2.15]}, "next_atom_beyond_those_A": 2.51, "Voronoi_volume_A3": 12.4}, "nearest_atom_to_that_site_now_A": 1.81, "host_atoms_well_off_their_sites": 1, "levels": {"r²SCAN": {"highest_filled": {"eV": 0.11, "share_near_the_defect": 0.0}, "lowest_empty": {"eV": 4.05, "share_near_the_defect": 0.59}}}, "over_the_lowest_form_eV": {"r²SCAN": 0.32}}, {"form": "J", "emptiest_O_site_before_it_was_emptied": {"height_A": 1.3, "neighbours_A": {"Hf": [2.02, 2.06, 2.11]}, "next_atom_beyond_those_A": 2.53, "Voronoi_volume_A3": 13.3}, "nearest_atom_to_that_site_now_A": 1.7, "host_atoms_well_off_their_sites": 2, "levels": {"r²SCAN": {"highest_filled": {"eV": 0.04, "share_near_the_defect": 0.0}, "lowest_empty": {"eV": 4.08, "share_near_the_defect": 0.55}}}, "over_the_lowest_form_eV": {"r²SCAN": 0.37}}, {"form": "K", "emptiest_O_site_before_it_was_emptied": {"height_A": 1.3, "neighbours_A": {"Hf": [2.02, 2.06, 2.11]}, "next_atom_beyond_those_A": 2.53, "Voronoi_volume_A3": 13.3}, "nearest_atom_to_that_site_now_A": 2.07, "host_atoms_well_off_their_sites": 1, "levels": {"r²SCAN": {"highest_filled": {"eV": 0.01, "share_near_the_defect": 0.0}, "lowest_empty": {"eV": 3.87, "share_near_the_defect": 0.67}}}, "over_the_lowest_form_eV": {"r²SCAN": 0.44}}, {"form": "L", "emptiest_O_site_before_it_was_emptied": {"height_A": 4.84, "neighbours_A": {"Hf": [2.13, 2.19, 2.22, 2.25], "O": [2.45, 2.56, 2.63, 2.67, 2.67]}, "next_atom_beyond_those_A": 2.86, "Voronoi_volume_A3": 11.9}, "nearest_atom_to_that_site_now_A": 1.82, "levels": {"r²SCAN": {"highest_filled": {"eV": 0.08, "share_near_the_defect": 0.0}, "lowest_empty": {"eV": 4.02, "share_near_the_defect": 0.74}}}, "over_the_lowest_form_eV": {"r²SCAN": 0.45}}, {"form": "M", "emptiest_O_site_before_it_was_emptied": {"height_A": 2.54, "neighbours_A": {"Hf": [2.14, 2.17, 2.2]}, "next_atom_beyond_those_A": 2.43, "Voronoi_volume_A3": 12.8}, "nearest_atom_to_that_site_now_A": 1.34, "host_atoms_well_off_their_sites": 1, "levels": {"r²SCAN": {"highest_filled": {"eV": 0.03, "share_near_the_defect": 0.0}, "lowest_empty": {"eV": 4.3, "share_near_the_defect": 0.06}}}, "over_the_lowest_form_eV": {"r²SCAN": 0.47}}, {"form": "N", "emptiest_O_site_before_it_was_emptied": {"height_A": 2.5, "neighbours_A": {"Hf": [1.98, 2.06, 2.11]}, "next_atom_beyond_those_A": 2.45, "Voronoi_volume_A3": 12.1}, "nearest_atom_to_that_site_now_A": 2.0, "levels": {"r²SCAN": {"highest_filled": {"eV": 0.01, "share_near_the_defect": 0.0}, "lowest_empty": {"eV": 3.78, "share_near_the_defect": 0.72}}}, "over_the_lowest_form_eV": {"r²SCAN": 0.47}}, {"form": "O", "emptiest_O_site_before_it_was_emptied": {"height_A": 4.07, "neighbours_A": {"Hf": [2.03, 2.05, 2.15]}, "next_atom_beyond_those_A": 2.55, "Voronoi_volume_A3": 13.1}, "nearest_atom_to_that_site_now_A": 1.88, "levels": {"r²SCAN": {"highest_filled": {"eV": 0.07, "share_near_the_defect": 0.0}, "lowest_empty": {"eV": 4.07, "share_near_the_defect": 0.71}}}, "over_the_lowest_form_eV": {"r²SCAN": 0.6}}, {"form": "P", "emptiest_O_site_before_it_was_emptied": {"height_A": 2.16, "neighbours_A": {"Hf": [2.16, 2.21, 2.27, 2.41], "O": [2.57, 2.59, 2.62, 2.73]}, "next_atom_beyond_those_A": 2.9, "Voronoi_volume_A3": 13.4}, "nearest_atom_to_that_site_now_A": 2.16, "levels": {"r²SCAN": {"highest_filled": {"eV": 0.03, "share_near_the_defect": 0.0}, "lowest_empty": {"eV": 3.94, "share_near_the_defect": 0.69}}}, "over_the_lowest_form_eV": {"r²SCAN": 0.81}}], "main_hops": [{"hop": 1, "between_forms": ["J", "K"], "atoms_that_move_A": [["Hf", 0.83]], "Hf_at_the_top": {"height_A": 0.27, "neighbours_A": {"O": [1.93, 2.1, 2.13, 2.17, 2.2]}, "next_atom_beyond_those_A": 2.55, "Voronoi_volume_A3": 10.6, "Bader_charge_e": 2.73}, "levels": {"r²SCAN": {"highest_filled": {"eV": 0.02, "share_near_the_defect": 0.0}, "lowest_empty": {"eV": 4.01, "share_near_the_defect": 0.63}}}, "top_over_its_two_ends_eV": {"r²SCAN": [0.27, 0.2]}, "top_over_the_lowest_form_eV": {"r²SCAN": 0.63}}, {"hop": 2, "between_forms": ["N", "A"], "atoms_that_move_A": [["O", 1.97]], "O_at_the_top": {"height_A": 2.13, "neighbours_A": {"Hf": [1.91, 1.95]}, "next_atom_beyond_those_A": 2.58, "Voronoi_volume_A3": 15.5, "Bader_charge_e": -1.31}, "levels": {"r²SCAN": {"highest_filled": {"eV": 0.02, "share_near_the_defect": 0.0}, "lowest_empty": {"eV": 4.3, "share_near_the_defect": 0.36}}}, "top_over_its_two_ends_eV": {"r²SCAN": [0.28, 0.75]}, "top_over_the_lowest_form_eV": {"r²SCAN": 0.75}}, {"hop": 3, "between_forms": ["F", "M"], "atoms_that_move_A": [["O", 2.44], ["O", 1.26]], "O_at_the_top": {"height_A": 0.07, "neighbours_A": {"Hf": [2.03, 2.35, 2.54, 2.62], "O": [2.39, 2.56, 2.61]}, "next_atom_beyond_those_A": 2.86, "Voronoi_volume_A3": 14.4, "Bader_charge_e": -1.39}, "levels": {"r²SCAN": {"highest_filled": {"eV": 0.03, "share_near_the_defect": 0.0}, "lowest_empty": {"eV": 4.29, "share_near_the_defect": 0.56}}}, "top_over_its_two_ends_eV": {"r²SCAN": [0.6, 0.29]}, "top_over_the_lowest_form_eV": {"r²SCAN": 0.76}}, {"hop": 4, "between_forms": ["B", "P"], "atoms_that_move_A": [["O", 1.75]], "O_at_the_top": {"height_A": 2.67, "neighbours_A": {"Hf": [1.97, 1.97]}, "next_atom_beyond_those_A": 2.57, "Voronoi_volume_A3": 14.9, "Bader_charge_e": -1.33}, "levels": {"r²SCAN": {"highest_filled": {"eV": 0.03, "share_near_the_defect": 0.0}, "lowest_empty": {"eV": 4.16, "share_near_the_defect": 0.58}}, "HSE06": {"highest_filled": {"eV": 0.04, "share_near_the_defect": 0.0}, "lowest_empty": {"eV": 5.22, "share_near_the_defect": 0.61}}}, "top_over_its_two_ends_eV": {"r²SCAN": [0.82, 0.02]}, "top_over_the_lowest_form_eV": {"r²SCAN": 0.83}}, {"hop": 5, "between_forms": ["O", "H"], "atoms_that_move_A": [["O", 1.74]], "O_at_the_top": {"height_A": 3.34, "neighbours_A": {"Hf": [1.96, 1.99]}, "next_atom_beyond_those_A": 2.61, "Voronoi_volume_A3": 14.4, "Bader_charge_e": -1.32}, "levels": {"r²SCAN": {"highest_filled": {"eV": 0.08, "share_near_the_defect": 0.0}, "lowest_empty": {"eV": 3.84, "share_near_the_defect": 0.81}}}, "top_over_its_two_ends_eV": {"r²SCAN": [0.25, 0.55]}, "top_over_the_lowest_form_eV": {"r²SCAN": 0.86}}, {"hop": 6, "between_forms": ["L", "O"], "atoms_that_move_A": [["O", 1.71]], "O_at_the_top": {"height_A": 4.54, "neighbours_A": {"Hf": [1.97, 1.98]}, "next_atom_beyond_those_A": 2.48, "Voronoi_volume_A3": 14.9, "Bader_charge_e": -1.35}, "levels": {"r²SCAN": {"highest_filled": {"eV": 0.07, "share_near_the_defect": 0.0}, "lowest_empty": {"eV": 4.31, "share_near_the_defect": 0.21}}}, "top_over_its_two_ends_eV": {"r²SCAN": [0.41, 0.25]}, "top_over_the_lowest_form_eV": {"r²SCAN": 0.86}}, {"hop": 7, "between_forms": ["P", "M"], "atoms_that_move_A": [["O", 1.87], ["O", 1.24]], "O_at_the_top": {"height_A": 1.18, "neighbours_A": {"Hf": [2.01, 2.01]}, "next_atom_beyond_those_A": 2.74, "Voronoi_volume_A3": 16.9, "Bader_charge_e": -1.35}, "levels": {"r²SCAN": {"highest_filled": {"eV": 0.03, "share_near_the_defect": 0.0}, "lowest_empty": {"eV": 4.08, "share_near_the_defect": 0.67}}, "HSE06": {"highest_filled": {"eV": 0.03, "share_near_the_defect": 0.0}, "lowest_empty": {"eV": 5.12, "share_near_the_defect": 0.69}}}, "top_over_its_two_ends_eV": {"r²SCAN": [0.05, 0.39]}, "top_over_the_lowest_form_eV": {"r²SCAN": 0.86}}, {"hop": 8, "between_forms": ["C", "E"], "atoms_that_move_A": [["O", 2.29]], "O_at_the_top": {"height_A": 3.44, "neighbours_A": {"Hf": [1.99]}, "next_atom_beyond_those_A": 2.39, "Voronoi_volume_A3": 14.6, "Bader_charge_e": -1.38}, "levels": {"r²SCAN": {"highest_filled": {"eV": 0.05, "share_near_the_defect": 0.0}, "lowest_empty": {"eV": 4.14, "share_near_the_defect": 0.41}}, "HSE06": {"highest_filled": {"eV": 0.06, "share_near_the_defect": 0.0}, "lowest_empty": {"eV": 5.19, "share_near_the_defect": 0.46}}}, "top_over_its_two_ends_eV": {"r²SCAN": [1.1, 0.98]}, "top_over_the_lowest_form_eV": {"r²SCAN": 1.12}}], "lowest_route_along_[001]": {"hops_in_a_repeat": 6, "repeat_A": {"[001]": 5.3, "normal to [001]": 0.0}, "highest_hop": 7, "migration_barrier_eV": {"r²SCAN": 0.86, "HSE06": 0.85, "DD-PBE0": 0.84, "PBEsol": 0.82}}, "lowest_route_along_the_normal_to_[001]": {"hops_in_a_repeat": 10, "repeat_A": {"[001]": 6.98, "normal to [001]": 11.34}, "highest_hop": 8, "migration_barrier_eV": {"r²SCAN": 1.12, "HSE06": 1.16, "DD-PBE0": 1.15, "PBEsol": 1.04}}}], "result": {"in the perfect crystal": {"migration_barrier_eV": {"r²SCAN": 0.81, "HSE06": 0.84, "DD-PBE0": 0.83, "PBEsol": 0.77}}, "along [001]": {"migration_barrier_eV": {"r²SCAN": 0.86, "HSE06": 0.85, "DD-PBE0": 0.84, "PBEsol": 0.82}}, "along the normal to [001]": {"migration_barrier_eV": {"r²SCAN": 1.12, "HSE06": 1.16, "DD-PBE0": 1.15, "PBEsol": 1.04}}, "easiest_direction_less_the_perfect_crystal_eV": {"r²SCAN": 0.05, "HSE06": 0.01, "DD-PBE0": 0.01, "PBEsol": 0.05}, "agreement": "In r²SCAN, HSE06, DD-PBE0 and PBEsol the difference is within 0.05 eV of zero. A charged cell gives no segregation energy, so this doesn't say whether the boundary carries more or less than the crystal. A barrier can be higher only because the defect is bound.", "log10_rates": {"about": "The common logarithm of (kT/h) exp(−E/kT), per second, with that migration barrier as E. The prefactor is assumed, and entropies and correlation are left out, so it may be off by a few powers of ten. It's for a defect that is already there.", "at_400_C": {"easiest direction": {"r²SCAN": 6.7, "HSE06": 6.8, "DD-PBE0": 6.9, "PBEsol": 7.0, "spread": 0.3}, "perfect crystal": {"r²SCAN": 7.1, "HSE06": 6.9, "DD-PBE0": 6.9, "PBEsol": 7.4, "spread": 0.5}}, "at_1000_C": {"easiest direction": {"r²SCAN": 10.0, "HSE06": 10.1, "DD-PBE0": 10.1, "PBEsol": 10.2, "spread": 0.2}, "perfect crystal": {"r²SCAN": 10.2, "HSE06": 10.1, "DD-PBE0": 10.1, "PBEsol": 10.4, "spread": 0.3}}}}, "structures": {"of": "the O vacancy, at the boundary, relaxed in r²SCAN", "cell_A": [[10.5898, 0.0, 0.0], [3.612, 11.3405, 0.0], [-0.8405, 4.4799, 29.9978]], "boundary_at_z_A": 15.0, "symbols": "Hf Hf Hf Hf Hf Hf Hf Hf Hf Hf Hf Hf Hf Hf Hf Hf O O O O O O O O O O O O O O O O O O O O O O O O Hf Hf Hf Hf Hf Hf Hf Hf Hf Hf Hf Hf Hf Hf Hf Hf Hf Hf Hf Hf Hf Hf Hf Hf Hf Hf Hf Hf Hf Hf Hf Hf Hf Hf Hf Hf Hf Hf Hf Hf Hf Hf Hf Hf Hf Hf Hf Hf Hf Hf Hf Hf Hf Hf Hf Hf Hf Hf Hf Hf Hf Hf Hf Hf Hf Hf Hf Hf Hf Hf Hf Hf Hf Hf Hf Hf Hf Hf Hf Hf Hf Hf Hf Hf Hf Hf Hf Hf O O O O O O O O O O O O O O O O O O O O O O O O O O O O O O O O O O O O O O O O O O O O O O O O O O O O O O O O O O O O O O O O O O O O O O O O O O O O O O O O O O O O O O O O O O O O O O O O O O O O O O O O O O O O O O O O O O O O O O O O O O O O O O O O O O O O O O O O O O O O O O O O O O O O O O O O O O O O O O O O O O O O O O O O O O O O O O O O O O O O O O O", "lowest_form_A": [[0.46, 10.35, 0.44], [4.08, 4.26, 0.66], [-0.24, 14.4, 26.97], [3.11, 9.18, 27.17], [3.9, 4.42, 28.61], [0.79, 6.76, 28.68], [2.59, 12.42, 28.95], [0.41, 10.09, 28.98], [5.76, 10.35, 0.44], [9.38, 4.26, 0.66], [5.06, 14.4, 26.97], [8.4, 9.18, 27.17], [9.2, 4.42, 28.61], [6.08, 6.76, 28.68], [7.89, 12.42, 28.95], [5.71, 10.09, 28.98], [2.01, 7.08, 0.16], [3.77, 0.3, 0.28], [-0.56, 10.45, 27.31], [-0.64, 5.9, 27.46], [2.04, 5.28, 27.78], [1.98, 10.88, 27.85], [-1.56, 14.29, 28.65], [1.05, 13.99, 28.79], [-0.76, 8.33, 28.82], [1.92, 8.63, 28.96], [0.17, 5.19, 29.76], [-1.45, 10.94, 29.84], [7.3, 7.08, 0.16], [9.06, 0.3, 0.28], [4.74, 10.45, 27.31], [4.65, 5.9, 27.46], [7.33, 5.28, 27.78], [7.27, 10.88, 27.85], [3.73, 14.29, 28.65], [6.34, 13.99, 28.79], [4.54, 8.33, 28.82], [7.22, 8.63, 28.96], [5.46, 5.19, 29.76], [3.85, 10.94, 29.84], [0.47, 7.25, 1.59], [3.9, 1.29, 2.07], [1.38, 3.44, 2.52], [3.11, 8.94, 2.92], [-0.44, 11.61, 3.93], [3.1, 5.74, 4.2], [0.51, 7.96, 4.87], [4.0, 2.1, 5.31], [0.46, 4.77, 6.13], [2.24, 10.21, 6.54], [1.35, 1.12, 7.22], [3.19, 6.54, 7.53], [-0.4, 9.21, 8.46], [3.08, 3.38, 8.87], [0.5, 5.55, 9.53], [2.38, 11.07, 9.84], [0.5, 2.4, 10.86], [2.33, 7.79, 11.06], [-0.36, 10.14, 11.65], [3.14, 4.07, 12.18], [-0.55, 6.82, 13.11], [1.47, 12.29, 13.36], [2.39, 5.84, 14.69], [0.2, 3.42, 14.89], [2.04, 9.1, 15.32], [-1.12, 11.37, 15.14], [-0.42, 6.68, 16.68], [1.32, 12.76, 16.8], [-0.35, 9.8, 17.78], [3.19, 4.43, 18.22], [-1.28, 13.61, 18.68], [2.34, 8.08, 19.14], [0.56, 5.4, 20.13], [2.33, 11.29, 20.34], [-0.4, 9.03, 21.07], [3.11, 3.59, 21.51], [-0.33, 12.27, 22.26], [3.17, 6.8, 22.76], [0.46, 4.57, 23.44], [2.21, 10.45, 23.66], [0.47, 7.77, 24.7], [2.36, 13.59, 25.1], [-0.44, 11.45, 25.52], [3.11, 6.08, 26.04], [5.76, 7.26, 1.58], [9.19, 1.29, 2.07], [6.68, 3.44, 2.52], [8.41, 8.94, 2.91], [4.86, 11.61, 3.93], [8.4, 5.75, 4.22], [5.81, 7.96, 4.86], [9.3, 2.1, 5.31], [5.77, 4.76, 6.14], [7.55, 10.21, 6.52], [6.64, 1.1, 7.23], [8.45, 6.54, 7.6], [4.9, 9.22, 8.42], [8.38, 3.36, 8.88], [5.8, 5.59, 9.53], [7.61, 11.07, 9.8], [5.77, 2.42, 10.83], [7.54, 7.89, 11.22], [5.01, 10.04, 11.68], [8.38, 3.99, 12.18], [4.85, 7.11, 13.1], [6.76, 12.31, 13.32], [7.61, 5.69, 14.8], [5.43, 3.38, 14.84], [7.28, 9.07, 15.12], [4.18, 11.42, 15.16], [4.95, 6.68, 16.6], [6.62, 12.81, 16.8], [5.0, 9.78, 17.78], [8.47, 4.38, 18.27], [4.04, 13.61, 18.66], [7.59, 8.08, 19.14], [5.84, 5.4, 20.11], [7.62, 11.3, 20.35], [4.9, 9.04, 21.08], [8.4, 3.58, 21.52], [4.96, 12.28, 22.26], [8.46, 6.8, 22.75], [5.75, 4.57, 23.44], [7.5, 10.45, 23.66], [5.76, 7.77, 24.7], [7.65, 13.59, 25.1], [4.86, 11.45, 25.52], [8.4, 6.08, 26.04], [2.59, 2.7, 0.95], [-0.98, 8.76, 1.02], [-0.14, 2.71, 1.27], [0.64, 5.09, 1.42], [1.5, 9.07, 1.63], [0.41, 11.45, 2.14], [3.19, 4.75, 2.4], [3.12, 10.98, 2.85], [-0.88, 7.17, 3.27], [1.77, 7.18, 3.28], [0.07, 2.02, 3.61], [2.7, 2.06, 3.63], [-0.43, 9.55, 4.04], [1.32, 4.56, 4.27], [2.25, 9.16, 4.79], [3.98, 4.14, 5.14], [0.88, 11.71, 5.62], [3.52, 11.68, 5.68], [-0.77, 6.51, 5.81], [1.89, 6.45, 5.86], [0.48, 2.74, 6.35], [0.49, 8.99, 6.65], [3.11, 2.33, 7.14], [3.13, 8.58, 7.41], [1.72, 4.89, 7.89], [4.39, 4.8, 7.97], [-1.6, 10.98, 8.1], [1.02, 10.91, 8.23], [-0.35, 7.18, 8.68], [1.34, 2.18, 8.99], [2.38, 6.7, 9.46], [4.02, 1.8, 9.73], [0.89, 9.2, 10.26], [3.54, 9.31, 10.12], [1.84, 4.16, 10.51], [4.49, 4.17, 10.51], [-1.24, 11.71, 10.93], [0.53, 6.67, 11.41], [1.49, 11.16, 11.65], [2.09, 2.27, 12.16], [3.02, 6.24, 12.34], [3.71, 8.62, 12.46], [4.57, 2.56, 12.76], [-0.07, 10.84, 13.54], [1.58, 4.3, 13.61], [4.2, 4.87, 13.94], [2.59, 10.56, 14.07], [1.06, 7.49, 14.28], [3.62, 7.55, 14.97], [0.04, 13.12, 14.93], [2.66, 12.87, 15.11], [0.73, 5.2, 15.77], [0.78, 10.63, 16.08], [3.44, 10.02, 16.42], [3.28, 5.45, 16.42], [4.5, 3.01, 17.05], [1.05, 8.22, 17.05], [1.91, 3.04, 17.35], [-0.58, 11.94, 17.54], [3.9, 7.98, 17.78], [-0.32, 5.57, 18.32], [2.23, 12.3, 18.53], [2.28, 6.05, 19.0], [1.05, 9.83, 19.34], [3.69, 9.83, 19.45], [1.74, 3.68, 19.75], [4.39, 3.64, 19.77], [0.55, 7.47, 20.19], [-1.2, 12.47, 20.38], [3.16, 7.84, 20.96], [1.46, 12.9, 21.26], [-0.77, 5.28, 21.76], [0.89, 10.5, 21.84], [1.88, 5.36, 21.88], [3.54, 10.58, 22.0], [-0.37, 14.3, 22.49], [-0.4, 8.0, 22.83], [2.28, 14.73, 23.38], [2.21, 8.38, 23.56], [-1.63, 12.22, 23.97], [1.02, 12.17, 23.97], [-0.88, 6.02, 24.34], [1.77, 6.01, 24.38], [0.47, 9.81, 24.75], [-1.13, 14.92, 25.22], [3.05, 10.27, 25.46], [-1.15, 7.89, 25.98], [1.62, 15.24, 26.23], [0.83, 12.86, 26.32], [1.67, 7.59, 26.6], [-1.74, 12.86, 26.66], [7.88, 2.71, 0.96], [4.32, 8.76, 1.02], [5.15, 2.72, 1.27], [5.94, 5.09, 1.42], [6.8, 9.07, 1.64], [5.71, 11.45, 2.14], [8.49, 4.75, 2.41], [8.42, 10.98, 2.85], [4.42, 7.17, 3.26], [7.07, 7.18, 3.27], [5.37, 2.02, 3.61], [8.0, 2.05, 3.64], [4.86, 9.55, 4.04], [6.62, 4.56, 4.28], [7.56, 9.16, 4.78], [9.27, 4.14, 5.15], [6.18, 11.72, 5.59], [8.82, 11.68, 5.69], [4.53, 6.51, 5.79], [7.18, 6.45, 5.89], [5.78, 2.73, 6.35], [5.8, 9.0, 6.62], [8.42, 2.3, 7.16], [8.44, 8.59, 7.44], [7.03, 4.87, 7.9], [9.69, 4.81, 8.0], [3.68, 10.99, 8.09], [6.32, 10.95, 8.16], [4.95, 7.19, 8.6], [6.64, 2.16, 8.99], [7.59, 6.77, 9.5], [9.32, 1.79, 9.78], [6.2, 9.28, 10.12], [8.8, 9.34, 10.18], [7.12, 4.13, 10.51], [9.79, 4.19, 10.55], [4.1, 11.68, 10.93], [5.7, 6.61, 11.34], [6.79, 11.22, 11.61], [7.36, 2.2, 12.15], [8.2, 6.19, 12.34], [9.27, 8.51, 12.45], [9.85, 2.52, 12.74], [6.34, 8.64, 12.79], [5.13, 11.02, 13.48], [6.88, 4.21, 13.64], [9.47, 4.82, 13.91], [7.93, 10.59, 13.97], [6.19, 7.2, 14.79], [8.89, 7.42, 14.94], [5.33, 13.19, 14.95], [7.95, 12.82, 15.11], [6.05, 4.96, 15.91], [6.05, 10.56, 15.98], [8.74, 9.88, 16.28], [8.58, 5.37, 16.48], [9.82, 3.02, 17.05], [6.39, 8.26, 17.15], [7.23, 2.96, 17.41], [4.81, 11.96, 17.56], [9.19, 7.98, 17.85], [4.99, 5.59, 18.3], [7.5, 12.31, 18.54], [7.58, 6.04, 19.01], [6.34, 9.84, 19.4], [8.96, 9.85, 19.45], [7.02, 3.67, 19.78], [9.69, 3.62, 19.79], [5.83, 7.47, 20.2], [4.1, 12.47, 20.37], [8.45, 7.84, 20.96], [6.75, 12.91, 21.27], [4.53, 5.28, 21.76], [6.18, 10.51, 21.87], [7.18, 5.35, 21.89], [8.83, 10.58, 22.0], [4.92, 14.3, 22.48], [4.89, 8.01, 22.83], [7.58, 14.74, 23.38], [7.5, 8.38, 23.56], [3.66, 12.22, 23.97], [6.32, 12.18, 23.97], [4.42, 6.02, 24.35], [7.06, 6.01, 24.38], [5.76, 9.81, 24.75], [4.17, 14.92, 25.22], [8.35, 10.28, 25.46], [4.15, 7.89, 25.98], [6.92, 15.24, 26.23], [6.12, 12.86, 26.33], [6.96, 7.59, 26.6], [3.56, 12.86, 26.66]], "top_of_the_easiest_route_A": [[0.46, 10.35, 0.44], [4.08, 4.26, 0.66], [-0.24, 14.4, 26.97], [3.11, 9.18, 27.17], [3.9, 4.42, 28.61], [0.79, 6.76, 28.68], [2.59, 12.42, 28.95], [0.41, 10.09, 28.98], [5.76, 10.35, 0.44], [9.38, 4.26, 0.66], [5.06, 14.4, 26.97], [8.4, 9.18, 27.17], [9.2, 4.42, 28.61], [6.08, 6.76, 28.68], [7.89, 12.42, 28.95], [5.71, 10.09, 28.98], [2.01, 7.08, 0.16], [3.77, 0.3, 0.28], [-0.56, 10.45, 27.31], [-0.64, 5.9, 27.46], [2.04, 5.28, 27.78], [1.98, 10.88, 27.85], [-1.56, 14.29, 28.65], [1.05, 13.99, 28.79], [-0.76, 8.33, 28.82], [1.92, 8.63, 28.96], [0.17, 5.19, 29.76], [-1.45, 10.94, 29.84], [7.3, 7.08, 0.16], [9.06, 0.3, 0.28], [4.74, 10.45, 27.31], [4.65, 5.9, 27.46], [7.33, 5.28, 27.78], [7.27, 10.88, 27.85], [3.73, 14.29, 28.65], [6.34, 13.99, 28.79], [4.54, 8.33, 28.82], [7.22, 8.63, 28.96], [5.46, 5.19, 29.76], [3.85, 10.94, 29.84], [0.46, 7.26, 1.59], [3.9, 1.3, 2.07], [1.38, 3.45, 2.52], [3.1, 8.94, 2.92], [-0.44, 11.62, 3.92], [3.09, 5.76, 4.21], [0.5, 7.97, 4.88], [4.0, 2.11, 5.3], [0.45, 4.78, 6.13], [2.23, 10.23, 6.54], [1.34, 1.12, 7.21], [3.14, 6.57, 7.58], [-0.42, 9.25, 8.45], [3.08, 3.39, 8.85], [0.49, 5.61, 9.52], [2.34, 11.08, 9.84], [0.48, 2.42, 10.79], [2.21, 7.9, 11.2], [-0.32, 10.08, 11.71], [3.13, 4.11, 12.11], [-0.5, 7.06, 13.11], [1.43, 12.4, 13.32], [2.33, 5.68, 14.79], [0.18, 3.4, 14.66], [2.12, 8.99, 14.72], [-1.21, 11.44, 15.13], [-0.49, 6.5, 16.49], [1.36, 12.94, 16.78], [-0.39, 9.84, 17.73], [3.18, 4.37, 18.25], [-1.31, 13.62, 18.68], [2.39, 8.03, 19.27], [0.54, 5.38, 20.11], [2.32, 11.26, 20.31], [-0.42, 9.0, 21.05], [3.11, 3.57, 21.53], [-0.32, 12.24, 22.24], [3.18, 6.77, 22.8], [0.46, 4.57, 23.44], [2.21, 10.43, 23.65], [0.47, 7.76, 24.7], [2.36, 13.58, 25.1], [-0.44, 11.44, 25.51], [3.11, 6.08, 26.05], [5.76, 7.26, 1.59], [9.19, 1.3, 2.07], [6.68, 3.45, 2.52], [8.4, 8.94, 2.92], [4.85, 11.62, 3.92], [8.39, 5.76, 4.21], [5.8, 7.97, 4.87], [9.3, 2.11, 5.3], [5.75, 4.79, 6.13], [7.53, 10.23, 6.53], [6.64, 1.12, 7.21], [8.43, 6.58, 7.6], [4.88, 9.25, 8.44], [8.37, 3.39, 8.86], [5.79, 5.62, 9.52], [7.63, 11.08, 9.82], [5.77, 2.42, 10.81], [7.5, 7.92, 11.21], [4.97, 10.07, 11.7], [8.4, 4.12, 12.12], [4.8, 7.11, 13.09], [6.73, 12.37, 13.29], [7.57, 5.75, 14.73], [5.42, 3.42, 14.76], [7.24, 9.11, 15.02], [4.16, 11.45, 15.16], [4.91, 6.66, 16.6], [6.61, 12.75, 16.78], [4.91, 9.74, 17.71], [8.48, 4.39, 18.31], [4.02, 13.59, 18.69], [7.61, 8.09, 19.06], [5.86, 5.42, 20.12], [7.61, 11.26, 20.33], [4.95, 9.05, 21.08], [8.4, 3.57, 21.54], [4.96, 12.26, 22.27], [8.46, 6.8, 22.74], [5.76, 4.56, 23.44], [7.51, 10.45, 23.66], [5.77, 7.77, 24.71], [7.65, 13.59, 25.1], [4.86, 11.44, 25.52], [8.41, 6.08, 26.04], [2.58, 2.71, 0.94], [-0.98, 8.76, 1.01], [-0.14, 2.72, 1.27], [0.64, 5.1, 1.41], [1.5, 9.07, 1.63], [0.41, 11.46, 2.14], [3.19, 4.76, 2.4], [3.11, 10.99, 2.84], [-0.89, 7.18, 3.26], [1.76, 7.19, 3.27], [0.07, 2.02, 3.61], [2.7, 2.06, 3.62], [-0.44, 9.56, 4.04], [1.32, 4.57, 4.27], [2.24, 9.18, 4.78], [3.98, 4.15, 5.13], [0.88, 11.73, 5.59], [3.51, 11.69, 5.69], [-0.79, 6.53, 5.79], [1.87, 6.47, 5.87], [0.46, 2.75, 6.35], [0.47, 9.02, 6.64], [3.1, 2.34, 7.12], [3.11, 8.62, 7.43], [1.71, 4.89, 7.88], [4.38, 4.84, 7.97], [-1.61, 11.01, 8.1], [1.02, 10.96, 8.19], [-0.39, 7.21, 8.64], [1.35, 2.17, 8.98], [2.25, 6.8, 9.47], [4.03, 1.81, 9.72], [0.87, 9.3, 10.17], [3.51, 9.32, 10.2], [1.83, 4.17, 10.46], [4.49, 4.18, 10.49], [-1.25, 11.72, 11.0], [0.39, 6.6, 11.36], [1.44, 11.27, 11.63], [2.06, 2.31, 12.13], [3.0, 6.27, 12.28], [3.68, 8.69, 12.62], [4.56, 2.6, 12.74], [1.04, 8.62, 12.84], [-0.09, 10.97, 13.6], [1.54, 4.34, 13.5], [4.16, 4.86, 13.92], [2.57, 10.78, 14.0], [0.84, 7.14, 14.87], [3.51, 7.4, 14.91], [0.06, 13.16, 14.95], [2.66, 12.96, 15.13], [0.76, 4.86, 15.89], [0.86, 9.56, 16.18], [3.59, 9.8, 16.09], [3.29, 5.36, 16.47], [4.48, 2.97, 17.09], [1.94, 2.93, 17.47], [-0.45, 11.87, 17.27], [3.78, 7.95, 17.75], [-0.32, 5.56, 18.3], [2.17, 12.23, 18.5], [2.25, 6.03, 18.96], [1.06, 9.72, 19.26], [3.69, 9.8, 19.45], [1.74, 3.67, 19.79], [4.41, 3.6, 19.78], [0.6, 7.43, 20.27], [-1.16, 12.41, 20.32], [3.24, 7.79, 20.99], [1.47, 12.88, 21.25], [-0.76, 5.27, 21.77], [0.9, 10.47, 21.79], [1.89, 5.35, 21.9], [3.54, 10.55, 21.99], [-0.38, 14.27, 22.48], [-0.41, 8.01, 22.82], [2.29, 14.72, 23.39], [2.21, 8.37, 23.54], [-1.63, 12.21, 23.95], [1.02, 12.15, 23.94], [-0.87, 6.01, 24.34], [1.78, 6.0, 24.39], [0.47, 9.8, 24.73], [-1.12, 14.91, 25.22], [3.05, 10.27, 25.44], [-1.14, 7.89, 25.97], [1.62, 15.24, 26.22], [0.83, 12.86, 26.31], [1.67, 7.6, 26.59], [-1.73, 12.86, 26.65], [7.88, 2.71, 0.94], [4.32, 8.77, 1.01], [5.15, 2.72, 1.26], [5.94, 5.1, 1.41], [6.8, 9.07, 1.63], [5.71, 11.46, 2.14], [8.49, 4.76, 2.4], [8.41, 10.99, 2.84], [4.41, 7.18, 3.26], [7.05, 7.19, 3.27], [5.37, 2.02, 3.6], [7.99, 2.06, 3.63], [4.85, 9.56, 4.04], [6.61, 4.57, 4.27], [7.53, 9.17, 4.78], [9.27, 4.15, 5.13], [6.17, 11.73, 5.59], [8.81, 11.69, 5.68], [4.5, 6.53, 5.79], [7.16, 6.47, 5.88], [5.76, 2.75, 6.35], [5.77, 9.02, 6.63], [8.4, 2.34, 7.13], [8.41, 8.62, 7.43], [7.01, 4.9, 7.88], [9.67, 4.83, 7.97], [3.68, 11.0, 8.11], [6.31, 10.96, 8.17], [4.9, 7.21, 8.63], [6.64, 2.17, 8.98], [7.56, 6.8, 9.49], [9.32, 1.8, 9.73], [6.17, 9.3, 10.14], [8.8, 9.35, 10.18], [7.12, 4.18, 10.47], [9.77, 4.18, 10.5], [4.05, 11.72, 10.96], [5.68, 6.63, 11.34], [6.74, 11.26, 11.6], [7.37, 2.31, 12.12], [8.21, 6.27, 12.36], [9.04, 8.62, 12.51], [9.85, 2.63, 12.75], [6.3, 8.66, 12.82], [5.14, 11.05, 13.51], [6.85, 4.28, 13.57], [9.48, 4.94, 13.92], [7.89, 10.66, 13.95], [6.09, 7.23, 14.8], [8.76, 7.48, 14.96], [5.35, 13.23, 14.95], [7.94, 12.89, 15.08], [6.02, 4.97, 15.88], [6.1, 10.62, 16.01], [8.66, 9.94, 16.27], [8.54, 5.31, 16.42], [9.76, 3.02, 17.21], [6.34, 8.22, 17.19], [7.18, 3.02, 17.44], [4.7, 11.92, 17.5], [9.43, 7.94, 17.75], [4.97, 5.58, 18.33], [7.57, 12.23, 18.5], [7.58, 6.06, 18.97], [6.32, 9.84, 19.36], [8.94, 9.8, 19.42], [7.03, 3.69, 19.79], [9.7, 3.62, 19.83], [5.88, 7.48, 20.19], [4.08, 12.43, 20.37], [8.46, 7.8, 20.92], [6.75, 12.89, 21.24], [4.54, 5.27, 21.75], [6.2, 10.5, 21.86], [7.18, 5.34, 21.89], [8.83, 10.57, 21.98], [4.93, 14.28, 22.48], [4.92, 7.99, 22.84], [7.58, 14.73, 23.38], [7.51, 8.38, 23.55], [3.66, 12.21, 23.96], [6.32, 12.17, 23.96], [4.43, 6.0, 24.35], [7.07, 6.0, 24.38], [5.78, 9.81, 24.75], [4.17, 14.91, 25.22], [8.35, 10.27, 25.46], [4.15, 7.89, 25.97], [6.92, 15.24, 26.22], [6.12, 12.86, 26.32], [6.97, 7.59, 26.59], [3.56, 12.85, 26.65]]}, "run_times": ["search for forms and paths on the learned potential PET-MAD (311 atoms): 5,933 s on 16 vCPUs (Intel Xeon).", "r²SCAN relaxations of forms, paths and saddles in the DFT code, 52 runs (311 atoms): 100 to 2,586 s each on 32 vCPUs (AMD EPYC, Intel Xeon).", "search for forms and paths on the learned potential PET-MAD, 9 runs (239 to 311 atoms): 2 to 986 s each on 8 vCPUs (AMD EPYC, Intel Xeon).", "r²SCAN single point, with a search for lower electronic states, in the DFT code, 13 runs (311 atoms): 996 to 2,365 s each on 32 vCPUs (AMD EPYC, Intel Xeon).", "r²SCAN single point, with a search for lower electronic states, in the DFT code, 13 runs (240 to 312 atoms): 27 to 55 s each on one H100.", "HSE06 stresses of the perfect crystal, for its lattice, in the DFT code (12 atoms): 42 s on 16 vCPUs (AMD EPYC).", "HSE06 single point, with a search for lower electronic states, in the DFT code, 6 runs (311 to 312 atoms): 141 to 146 s each on one H100.", "r²SCAN electronic permittivity of the perfect crystal (12 atoms): 29 s on 16 vCPUs (AMD EPYC).", "DD-PBE0 stresses of the perfect crystal, for its lattice, in the DFT code (12 atoms): 34 s on 16 vCPUs (AMD EPYC).", "DD-PBE0 single point, with a search for lower electronic states, in the DFT code, 6 runs (311 to 312 atoms): 172 to 184 s each on one H100.", "PBEsol stresses of the perfect crystal, for its lattice, in the DFT code (12 atoms): 10 s on 16 vCPUs (AMD EPYC).", "PBEsol single point, with a search for lower electronic states, in the DFT code, 6 runs (311 to 312 atoms): 23 to 36 s each on one H100.", "r²SCAN band edges of the perfect crystal (12 atoms): 5 s on 16 vCPUs (AMD EPYC).", "HSE06 band edges of the perfect crystal (12 atoms): 14 s on 16 vCPUs (AMD EPYC).", "DD-PBE0 band edges of the perfect crystal (12 atoms): 16 s on 16 vCPUs (AMD EPYC).", "PBEsol band edges of the perfect crystal (12 atoms): 4 s on 16 vCPUs (AMD EPYC).", "r²SCAN relaxations of forms, paths and saddles in the DFT code, 3 runs (239 atoms): 164 to 711 s each on 16 vCPUs (AMD EPYC).", "r²SCAN single point, with a search for lower electronic states, in the DFT code, 3 runs (239 atoms): 529 to 610 s each on 16 vCPUs (AMD EPYC).", "HSE06 single point, with a search for lower electronic states, in the DFT code, 3 runs (239 to 240 atoms): 76 to 86 s each on one H200.", "DD-PBE0 single point, with a search for lower electronic states, in the DFT code, 3 runs (239 to 240 atoms): 85 to 99 s each on one H200.", "PBEsol single point, with a search for lower electronic states, in the DFT code, 2 runs (239 atoms): 308 to 319 s each on 16 vCPUs (AMD EPYC).", "PBEsol single point, with a search for lower electronic states, in the DFT code (240 atoms): 21 s on one H200."]}